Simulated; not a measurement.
{"title": "Ordered monolayers of R–NH₂ (R = octyl) on bare tetragonal W₂N(001), of the β-Mo₂N type", "method": "Plane-wave PAW DFT in VASP 6.6.1, at 0 K with no vibrations. rev-vdW-DF2 relaxed the structures, and r²SCAN+rVV10, optB88-vdW and BEEF-vdW are single points on those. The three vdW-DFs use VASP's recommended PAW datasets at 500 eV, and r²SCAN+rVV10 harder ones at 600 eV. The single points have real-space projectors, a dipole correction and on a metal a finer mesh of k-points than the relaxations. Smearing is Gaussian, of 0.15 eV on a metal and otherwise 0.03, and energies are extrapolated to none. At each density, rigid molecules with extended chains were packed from random starts, the learned potential PET-MAD-S with D3 relaxed and varied the best of those, and DFT relaxed the lowest few. The free molecule is the lowest of up to four conformers, with its chain extended.", "known_errors": "This kind of calculation missed our marks against measured monolayers, each of which was compared at its measured density, or else at the one with the lowest energy per molecule. For 33 layers the change of work function was off by 0.5 to 0.6 eV (69 to 87%, by the functional), mostly too negative, which is about as poor as guessing one value. Only 8 of those were measured from a clean face, and there rev-vdW-DF2 was off by 0.4 eV (56%). The tilts of 22 were off by 23° (109%), mostly too large. The thicknesses of 13 were off by 18%, and the densities of 18 by 19%, both mostly too small. The energies are unchecked. A second, harder search of 55 random layers found a packing over 0.1 eV lower for 3 of them, by up to 0.3 eV (16%). It moved their changes of work function, which depend strongly on the packing, by about 0.14 eV (12%) on average, and by up to 1.6 eV. Finer k-points moved 16 layers' energies by at most 0.02 eV (0.3% on average). The layer is a perfect crystal with at most three molecules in its cell, on a flat face. So small a cell can space the heads unevenly, which overstates a layer's crowding. A real layer has disordered chains, domains and pinholes, and may rebuild the face, as thiolates do on Cu, Ag and Au by binding adatoms. The search started from the stated form of the head, with acidic protons free to move, so another form may be lower. No barrier to forming the layer, or to its falling apart, was calculated. The energies leave out the entropy that a gas loses on binding, and any solvent, so they don't by themselves say which density forms. ", "face": {"name": "bare tetragonal W₂N(001), of the β-Mo₂N type", "made": "The slab was cut from the bulk crystal, with 4 atomic layers. The lowest 2 are held at the bulk's places. The best arrangements from annealing with the learned potential PET-MAD-S were at most 0.01 eV lower in DFT. It keeps the lattice constants of r²SCAN+rVV10, and was relaxed again in each layer's own cell.", "caveat": "This ordered crystal is a model of the cubic phase, whose N atoms are disordered.", "known_error": "The values are for the face as it was prepared, unless a doubt says otherwise. "}, "molecule": {"formula": "C₈H₁₉N", "smiles": "NCCCCCCCC", "R": "octyl"}, "equation": "R–NH₂ → RNH₂*", "notation": "* marks what is on the face, and a negative energy is downhill from the clean face and the gas. A tilt is from the face's normal, and the thickness runs from the clean face's highest atom to each molecule's highest, both other than H, and is averaged over the cell's molecules. The change of work function is that of the vacuum level over the face, against that under the slab.", "layers": [{"molecules_per_nm²": 5.46, "area_per_molecule_Å²": 18.3, "molecules_in_the_cell": 1, "k_points": "10×10", "energy_of_the_equation_per_molecule_eV": {"rev-vdW-DF2": -1.87, "r²SCAN+rVV10": -1.97, "optB88-vdW": -2.15}, "energy_per_area_in_rev-vdW-DF2_eV_per_nm²": -10.2, "change_of_work_function_eV": {"rev-vdW-DF2": -2.53, "r²SCAN+rVV10": -2.49, "optB88-vdW": -2.53, "BEEF-vdW": -2.31}, "work_function_of_the_clean_slab_eV": {"rev-vdW-DF2": 4.23, "r²SCAN+rVV10": 3.92, "optB88-vdW": 4.23, "BEEF-vdW": 4.18}, "tilt_of_each_tail_degrees": [21], "thickness_Å": 11.5, "gauche_bonds_within_the_cell's_tails": 0, "each_molecule's_bonds_to_the_face_Å": ["N–W 2.26"], "packings_relaxed_with_the_potential": 66, "DFT's_other_packings_above_it_eV_per_molecule": [0.0, 0.05]}, {"molecules_per_nm²": 3.64, "area_per_molecule_Å²": 27.5, "molecules_in_the_cell": 2, "k_points": "5×7", "energy_of_the_equation_per_molecule_eV": {"rev-vdW-DF2": -1.99, "r²SCAN+rVV10": -2.1, "optB88-vdW": -2.24}, "energy_per_area_in_rev-vdW-DF2_eV_per_nm²": -7.3, "change_of_work_function_eV": {"rev-vdW-DF2": -2.23, "r²SCAN+rVV10": -2.21, "optB88-vdW": -2.23, "BEEF-vdW": -2.21}, "work_function_of_the_clean_slab_eV": {"rev-vdW-DF2": 4.23, "r²SCAN+rVV10": 3.92, "optB88-vdW": 4.23, "BEEF-vdW": 4.18}, "tilt_of_each_tail_degrees": [49, 51], "thickness_Å": 8.5, "gauche_bonds_within_the_cell's_tails": 0, "each_molecule's_bonds_to_the_face_Å": ["N–W 2.28", "N–W 2.26"], "packings_relaxed_with_the_potential": 80, "DFT's_other_packings_above_it_eV_per_molecule": [0.0, 0.04]}], "between_the_densities": {"molecules_per_nm²_with_the_lowest_energy_per_molecule": {"rev-vdW-DF2": 3.64, "r²SCAN+rVV10": 3.64, "optB88-vdW": 3.64, "BEEF-vdW": 3.64}, "one_density_is_within_0.05_eV_of_the_lowest_in_every_method": true, "energy_of_each_added_molecule_eV": {"from 3.64 to 5.46 per nm²": {"rev-vdW-DF2": -1.6, "r²SCAN+rVV10": -1.7, "optB88-vdW": -2.0, "BEEF-vdW": -1.0}}, "note": "An added molecule's energy is a small difference between two layers, which magnifies their errors several times."}, "structure_of_one_layer": {"molecules_per_nm²": 5.46, "cell_Å": [[3.026, -3.026, 0.0], [3.026, 3.026, 0.0], [0.0, 0.0, 36.0]], "atoms_Å": ["W 3.03 -0.00 1.00 held", "N 1.51 -1.51 1.14 held", "W 0.00 0.00 1.29 held", "W 1.51 1.51 2.96 held", "N 3.03 0.00 3.10 held", "W 1.51 -1.51 3.25 held", "W 3.02 -3.01 5.14", "N 4.55 -1.52 5.06", "W 3.03 -0.00 5.38", "W 1.50 -1.48 7.04", "N -0.04 0.01 7.33", "W 4.53 -1.55 7.17", "N 7.25 1.83 9.38", "C 8.18 1.49 10.47", "C 7.86 2.24 11.76", "C 8.85 1.99 12.90", "C 8.55 2.82 14.14", "C 9.52 2.59 15.30", "C 9.24 3.46 16.52", "C 10.19 3.21 17.69", "C 9.94 4.10 18.90", "H 7.14 2.86 9.32", "H 6.29 1.47 9.56", "H 9.20 1.73 10.11", "H 8.14 0.39 10.61", "H 7.84 3.32 11.53", "H 6.83 1.98 12.09", "H 9.87 2.21 12.55", "H 8.85 0.91 13.16", "H 8.55 3.89 13.87", "H 7.52 2.60 14.48", "H 9.49 1.52 15.59", "H 10.55 2.78 14.95", "H 8.20 3.30 16.86", "H 9.29 4.53 16.23", "H 11.23 3.34 17.33", "H 10.12 2.15 17.99", "H 8.93 3.95 19.31", "H 10.04 5.17 18.64", "H 10.66 3.89 19.71"]}, "run_times": ["rev-vdW-DF2 relaxation of a molecule in VASP, with the learned potential PET-MAD-S choosing the steps, 2 runs (28 atoms): 209 to 240 s each on 32 vCPUs (AMD EPYC, Intel Xeon).", "single points of a molecule in VASP, in rev-vdW-DF2, optB88-vdW, BEEF-vdW (28 atoms): 288 s on 32 vCPUs (AMD EPYC).", "single points of a molecule in VASP, in r²SCAN+rVV10 (28 atoms): 267 s on 32 vCPUs (AMD EPYC).", "search over packings with the learned potential PET-MAD-S and D3 (40 atoms): 124 s on 16 vCPUs (Intel Xeon).", "rev-vdW-DF2 relaxation in VASP, with the learned potential PET-MAD-S choosing the steps, 7 runs (12 to 40 atoms): 577 to 3,187 s each on 16 vCPUs (AMD EPYC, Intel Xeon).", "single points in VASP, in rev-vdW-DF2, optB88-vdW, BEEF-vdW, 3 runs (12 to 40 atoms): 1,489 to 4,484 s each on 16 vCPUs (AMD EPYC).", "single points in VASP, in r²SCAN+rVV10, 4 runs (12 to 92 atoms): 733 to 5,010 s each on 32 vCPUs (AMD EPYC).", "single points in VASP, in rev-vdW-DF2, with spin (40 atoms): 578 s on 16 vCPUs (AMD EPYC).", "search over packings with the learned potential PET-MAD-S and D3 (92 atoms): 504 s on 32 vCPUs (AMD EPYC).", "rev-vdW-DF2 relaxation in VASP, with the learned potential PET-MAD-S choosing the steps, 3 runs (92 atoms): 3,142 to 5,467 s each on 32 vCPUs (AMD EPYC, Intel Xeon).", "single points in VASP, in rev-vdW-DF2, optB88-vdW, BEEF-vdW (92 atoms): 3,950 s on 32 vCPUs (AMD EPYC).", "single points in VASP, in rev-vdW-DF2, with spin (92 atoms): 1,263 s on 32 vCPUs (AMD EPYC)."]}